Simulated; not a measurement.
{"subject": "Segregation of Ga to the Σ9 (221)[1-10] symmetric tilt boundary of Cu (fcc)", "series": ["Guests at the Σ9 (221)[1-10] symmetric tilt boundary of Cu (fcc), in which the guest changes", "Ga at the grain boundaries of Cu (fcc), in which the boundary changes", "Ga at the Σ9 (221)[1-10] symmetric tilt boundary of fcc metals, in which the host changes"], "method": "Plane-wave PAW r²SCAN, at a cutoff of 450 eV, with no spin–orbit coupling, zero-point energy or entropy. The periodic cell has 160 sites and one guest for every 0.77 nm² of the boundary, 9.1 Å from its images. Its size is fixed, and its second boundary, whose atoms are held, is 12.2 Å away. The learned potential PET-MAD proposed forms at the boundary from 21 starts. r²SCAN relaxed 6 of those forms, mostly the likeliest to be lowest. The perfect crystal, in a cell of 108 sites, was searched likewise. The starts had the guest both on sites and in holes, and an atom that it replaces goes to the perfect crystal. A guest beside a vacancy wasn't tried, and a large one may lie lower there. Relaxations ran to 0.015 eV/Å, looser than the program's default, on 5 k-points with a Gaussian smearing of 0.25 eV. Each energy is a single point on 31 k-points, at a smearing of 0.15 eV, with a search for lower electronic states, extrapolated to no smearing. In those the program solves a few k-points and interpolates to the rest, which isn't its default, and the search's trials take a coarser mesh. The other cells' meshes are about as dense. The other methods are such single points on r²SCAN's lowest structures, scaled to their own volume of Cu: PBEsol (360 eV, lengths × 0.9964) and RPBE (360 eV, lengths × 1.0269). Neighbours are an element's atoms up to 1.25 times as far as its nearest. A segregation energy is a form's energy less that of the guest's lowest form in the perfect crystal, so a negative one means that the boundary binds it. Whether the guest would dissolve or precipitate isn't tested.", "known_errors": "In our tests on 14 cases in metals, twice the area moved the lowest segregation energy by 0.04 eV on average (6% of the mean size, and at most 0.20 eV), and the change in the work of separation by 0.05 eV on average (5% of the mean size, and at most 0.39 eV). Harder searches on other potentials found a form over 0.05 eV lower, in the bulk or at the boundary, in none of 40 random cases, and on the faces in 1 of 40.", "lab_check": "This sort missed its lab check, of segregation energies in metals. Differences between guests' enthalpies in one metal were off by 0.43 eV, or 139% of their measured size. The median of three of our higher-energy boundaries stood for a polycrystal. Ours is the lowest site's energy at 0 K, while a measurement is made hot, and averages over many sites.", "clean_boundary": {"method": "r²SCAN", "crystal": "fcc", "sigma": 9, "disorientation_deg": 38.94, "energy_J_m2": 0.876, "excess_volume_A": 0.25, "work_of_separation_J_m2": 2.66, "roomiest_hole_radius_A": 1.96, "roomiest_hole_radius_in_the_bulk_A": 1.79, "repeat_in_coincidence_cells": 1, "found_by": "A search of 1,177 trials on interatomic potentials, ranked by the learned PET-MAD, varied the grains' slide, the boundary's number of atoms and its repeat, at the crystal's composition. r²SCAN relaxed the lowest candidates, and this is the lowest of those that ended soundly, or the simplest that ties with it."}, "in_the_perfect_crystal": [{"form": "in place of Cu", "r²SCAN": {"site_without_the_guest": {"neighbours": "12 Cu at a mean 2.53 Å", "Voronoi_volume_A3": 11.4}, "guest_to_neighbours_A": {"Cu": [2.55, 2.55, 2.55, 2.55, 2.55, 2.55, 2.55, 2.55, 2.55, 2.55, 2.55, 2.55]}, "guest_Voronoi_volume_A3": 11.7, "largest_move_of_the_host_A": 0.02, "guest_Bader_charge_e": 0.27}}], "at_the_boundary": [{"form": "in place of Cu, 0.5 Å from the plane", "such_places_per_nm2": 10.43, "r²SCAN": {"site_without_the_guest": {"neighbours": "10 Cu at a mean 2.47 Å", "Voronoi_volume_A3": 11.7}, "guest_to_neighbours_A": {"Cu": [2.39, 2.48, 2.48, 2.48, 2.5, 2.5, 2.51, 2.51, 2.55, 2.55]}, "guest_Voronoi_volume_A3": 12.1, "largest_move_of_the_host_A": 0.07, "guest_Bader_charge_e": 0.23, "segregation_energy_eV": -0.1}}, {"form": "in place of Cu, 1.6 Å from the plane", "such_places_per_nm2": 10.43, "r²SCAN": {"site_without_the_guest": {"neighbours": "12 Cu at a mean 2.58 Å", "Voronoi_volume_A3": 12.1}, "guest_to_neighbours_A": {"Cu": [2.49, 2.5, 2.51, 2.51, 2.54, 2.54, 2.6, 2.6, 2.61, 2.61, 2.62, 3.06]}, "guest_Voronoi_volume_A3": 12.5, "largest_move_of_the_host_A": 0.05, "guest_Bader_charge_e": 0.27, "segregation_energy_eV": -0.08}}, {"form": "in place of Cu, 2.2 Å from the plane", "such_places_per_nm2": 10.43, "r²SCAN": {"site_without_the_guest": {"neighbours": "11 Cu at a mean 2.52 Å", "Voronoi_volume_A3": 12.0}, "guest_to_neighbours_A": {"Cu": [2.48, 2.49, 2.5, 2.5, 2.54, 2.54, 2.54, 2.55, 2.58, 2.59, 2.6]}, "guest_Voronoi_volume_A3": 12.3, "largest_move_of_the_host_A": 0.06, "guest_Bader_charge_e": 0.27, "segregation_energy_eV": -0.04}}, {"form": "in place of Cu, 1.1 Å from the plane (the roomiest site)", "such_places_per_nm2": 10.43, "r²SCAN": {"site_without_the_guest": {"neighbours": "10 Cu at a mean 2.50 Å", "Voronoi_volume_A3": 12.4}, "guest_to_neighbours_A": {"Cu": [2.37, 2.47, 2.47, 2.55, 2.55, 2.56, 2.57, 2.57, 2.59, 2.59]}, "guest_Voronoi_volume_A3": 12.7, "largest_move_of_the_host_A": 0.06, "guest_Bader_charge_e": 0.31, "segregation_energy_eV": -0.04}}, {"form": "in place of Cu, 3.4 Å from the plane", "such_places_per_nm2": 10.43, "r²SCAN": {"site_without_the_guest": {"neighbours": "12 Cu at a mean 2.54 Å", "Voronoi_volume_A3": 11.5}, "guest_to_neighbours_A": {"Cu": [2.53, 2.53, 2.53, 2.55, 2.55, 2.55, 2.55, 2.56, 2.57, 2.58, 2.58, 2.59]}, "guest_Voronoi_volume_A3": 11.8, "largest_move_of_the_host_A": 0.06, "guest_Bader_charge_e": 0.28, "segregation_energy_eV": 0.05}}, {"form": "in place of Cu, 2.9 Å from the plane (the tightest site)", "such_places_per_nm2": 10.43, "r²SCAN": {"site_without_the_guest": {"neighbours": "12 Cu at a mean 2.52 Å", "Voronoi_volume_A3": 11.3}, "guest_to_neighbours_A": {"Cu": [2.47, 2.5, 2.53, 2.54, 2.55, 2.55, 2.55, 2.55, 2.56, 2.57, 2.57, 2.58]}, "guest_Voronoi_volume_A3": 11.6, "largest_move_of_the_host_A": 0.07, "guest_Bader_charge_e": 0.28, "segregation_energy_eV": 0.09}}], "lowest_form": {"segregation_energy_eV": {"r²SCAN": -0.1, "PBEsol": -0.11, "RPBE": -0.08}, "agreement": "The methods agree on the sign. In r²SCAN, PBEsol and RPBE the boundary binds the guest. They span 0.03 eV, or 27% of the largest."}, "cohesion": {"method": "The cell is parted at the weakest cut that was found for the clean boundary (others may be as weak) by 13 Å of vacuum, with a dipole correction, and relaxed. The change in the work of separation is the guest's energy on the faces less that in its lowest form at the boundary (Rice and Wang's measure), so a positive one strengthens it and a negative one embrittles it. This is ideal brittle parting, with no plasticity, and it matters only as far as the guest gathers there. r²SCAN relaxed 4 of the potential's forms on the faces.", "lab_check": "This sort passed its lab check, of the sign of a guest's effect on cohesion in metals. Most of those measurements are loose, and the size of the change is unchecked.", "with_the_guest_in_its_lowest_form_on_or_just_under_either_face": {"form": "in place of Cu, in the outermost plane of a face", "r²SCAN": {"site_without_the_guest": {"neighbours": "7 Cu at a mean 2.48 Å"}, "guest_to_neighbours_A": {"Cu": [2.52, 2.52, 2.52, 2.52, 2.53, 2.53, 2.58]}, "largest_move_of_the_host_A": 0.04, "guest_Bader_charge_e": 0.18, "change_in_work_function_eV": 0.05, "segregation_energy_eV": -0.47}, "change_in_work_of_separation_eV_per_guest": {"r²SCAN": -0.37, "PBEsol": -0.36, "RPBE": -0.27}, "at_this_coverage": {"r²SCAN": {"J_m2": -0.08, "percent_of_the_clean_work": -2.9}}, "agreement": "The methods agree on the sign. In r²SCAN, PBEsol and RPBE it lowers the work of separation of the boundary. They span 0.10 eV, or 27% of the largest."}, "with_the_guest_left_where_that_cut_finds_it": "the same form"}, "structure": {"about": "The lowest form at the boundary, relaxed in r²SCAN, in Å, from the guest outwards. The boundary is normal to z.", "cell": [[5.057, 7.585, 0.0], [-5.057, 7.585, 0.0], [0.0, 0.0, 24.346]], "atoms": "Ga 0.00 0.00 0.00; Cu -0.02 1.77 1.60; Cu -1.28 -2.06 -0.54; Cu -0.01 -0.80 -2.35; Cu 1.28 -2.06 -0.54; Cu 1.27 -0.40 2.11; Cu 1.27 1.33 -1.70; Cu -1.27 1.33 -1.70; Cu -1.29 -0.40 2.11; Cu -2.55 0.01 -0.01; Cu 2.55 0.01 -0.02; Cu 2.52 1.77 1.58; Cu -2.55 1.77 1.58; Cu 0.00 3.37 -1.03; Cu 2.53 -0.80 -2.34; Cu -2.55 -0.80 -2.34; Cu -0.02 -2.46 2.76; Cu -0.02 0.88 3.94; Cu 1.24 -3.78 1.08; Cu -1.28 -3.78 1.08; Cu 1.25 3.82 1.08; Cu -1.28 3.81 1.08; Cu 1.25 -2.94 -2.87; Cu -1.27 -2.94 -2.87; Cu -0.01 2.56 -3.47; Cu 1.25 0.47 -4.10; Cu -1.28 0.47 -4.10; Cu 2.53 3.37 -1.03; Cu 0.00 -4.21 -1.03; Cu -2.53 3.37 -1.03; Cu 3.79 -0.41 2.10; Cu 3.79 1.32 -1.70; Cu -3.81 -0.41 2.10; Cu -3.80 1.32 -1.70; Cu 2.51 -2.46 2.75; Cu -2.54 -2.46 2.75; Cu 1.25 3.01 3.40; Cu -1.29 3.01 3.40; Cu 2.51 0.88 3.92; Cu -2.55 0.88 3.92; Cu 1.25 -1.22 4.53; Cu -1.28 -1.22 4.53; Cu -0.02 -1.66 -4.67; Cu 2.52 2.56 -3.47; Cu -2.54 2.56 -3.47; Cu 2.51 -1.66 -4.67; Cu -2.54 -1.66 -4.67; Cu 3.78 0.47 -4.10; Cu 1.25 4.65 -2.86; Cu -1.27 4.65 -2.86; Cu -3.81 0.47 -4.10; Cu -1.25 5.54 -0.53; Cu 1.26 5.54 -0.53; Cu -0.02 5.12 2.75; Cu 1.24 -4.58 3.39; Cu -1.28 -4.58 3.39; Cu 3.77 -1.22 4.52; Cu -0.02 -5.83 1.58; Cu -3.81 -1.22 4.52; Cu -0.01 -5.02 -3.47; Cu -0.02 1.74 -5.88; Cu -0.02 -3.31 5.16; Cu 1.24 2.15 5.73; Cu -1.29 2.15 5.73; Cu -0.02 0.04 6.31; Cu 1.25 -3.76 -5.25; Cu 1.24 -0.37 -6.46; Cu -1.28 -3.76 -5.25; Cu -1.29 -0.37 -6.46; Cu 1.25 3.82 -5.25; Cu -1.28 3.82 -5.25; Cu 2.51 -3.31 5.16; Cu 2.51 1.74 -5.88; Cu -2.55 -3.31 5.15; Cu -2.55 1.74 -5.88; Cu -0.02 4.27 5.16; Cu 2.51 0.04 6.31; Cu -2.55 0.04 6.31; Cu -0.01 6.79 -2.34; Cu 1.24 -2.05 6.93; Cu -1.29 -2.05 6.93; Cu -0.02 -2.50 -7.03; Cu 3.77 -0.37 -6.46; Cu -3.81 -0.37 -6.46; Cu -0.02 5.93 -4.66; Cu 0.00 -7.58 -0.02; Cu -0.02 -6.71 3.92; Cu 2.51 -2.50 -7.03; Cu -2.55 -2.50 -7.03; Cu 1.24 -5.44 5.73; Cu -1.29 -5.44 5.73; Cu -0.03 3.43 7.52; Cu 1.24 1.30 8.09; Cu -1.29 1.30 8.09; Cu -0.02 -5.85 -5.88; Cu -0.03 0.91 -8.26; Cu 1.24 3.00 -7.66; Cu -1.29 3.00 -7.66; Cu -0.03 -4.16 7.52; Cu 2.50 3.43 7.52; Cu -2.55 3.43 7.52; Cu -0.02 5.09 -7.03; Cu 2.50 0.90 -8.26; Cu -2.56 0.91 -8.26; Cu -0.03 -0.79 8.72; Cu 1.24 5.54 6.93; Cu 1.24 -1.23 -8.79; Cu -1.29 5.54 6.93; Cu -1.29 -1.23 -8.79; Cu 3.77 1.30 8.08; Cu 1.24 -4.59 -7.66; Cu -1.29 -4.59 -7.66; Cu -3.82 1.30 8.08; Cu 2.50 -0.79 8.72; Cu -2.56 -0.79 8.72; Cu 3.77 -1.23 -8.79; Cu -3.82 -1.23 -8.79; Cu 1.24 -2.88 9.32; Cu -0.02 -7.55 6.31; Cu -1.29 -2.88 9.32; Cu -0.03 -3.35 -9.43; Cu -0.03 2.57 9.84; Cu 2.50 -3.35 -9.43; Cu -2.56 -3.35 -9.43; Cu -0.03 4.24 -9.43; Cu 1.23 2.19 -10.09; Cu -1.30 2.19 -10.09; Cu 2.50 2.57 9.84; Cu -2.56 2.57 9.84; Cu 1.23 4.70 9.32; Cu -1.29 4.70 9.32; Cu 1.23 0.45 10.49; Cu -1.30 0.45 10.49; Cu -0.03 0.02 -10.60; Cu -0.03 -6.68 -8.26; Cu 2.49 0.02 -10.60; Cu -2.56 0.02 -10.60; Cu -0.03 -5.02 9.84; Cu -0.03 6.79 8.71; Cu 3.76 0.45 10.49; Cu -3.83 0.45 10.49; Cu -0.03 -1.60 11.14; Cu 1.23 -2.03 -11.10; Cu -1.30 -2.03 -11.10; Cu 1.23 -5.40 -10.09; Cu -1.30 -5.40 -10.09; Cu 2.49 -1.60 11.14; Cu -2.56 -1.60 11.14; Cu 5.02 0.02 -10.60; Cu -0.03 1.76 12.16; Cu 1.23 -3.78 11.65; Cu -1.30 -3.78 11.65; Cu 1.23 3.81 11.65; Cu -1.30 3.81 11.65; Cu 1.23 5.55 -11.10; Cu -1.30 5.55 -11.10; Cu 2.49 1.76 12.16; Cu -2.56 1.76 12.16; Cu -0.03 5.98 11.14; Cu -0.03 -5.82 12.16"}, "run_times": ["relaxations with the learned potential PET-MAD, which propose the guest's sites, 3 runs (108 to 160 atoms): 95 to 206 s each on 16 vCPUs (AMD EPYC, Intel Xeon).", "r²SCAN relaxation, 5 runs (108 to 160 atoms): 95 to 474 s each on 8 vCPUs (AMD EPYC, Intel Xeon).", "r²SCAN single point, with a search for lower electronic states, in the DFT code, 8 runs (108 to 160 atoms): 354 to 2,390 s each on 16 vCPUs (AMD EPYC, Intel Xeon, Intel Xeon 6975P-C).", "PBEsol stresses of the perfect crystal, for its lattice, in the DFT code (1 atoms): 4 s on 16 vCPUs (AMD EPYC).", "PBEsol single point, with a search for lower electronic states, in the DFT code, 2 runs (108 atoms): 319 to 649 s each on 8 vCPUs (AMD EPYC, Intel Xeon).", "RPBE stresses of the perfect crystal, for its lattice, in the DFT code (1 atoms): 5 s on 16 vCPUs (AMD EPYC).", "RPBE single point, with a search for lower electronic states, in the DFT code, 2 runs (108 atoms): 466 to 507 s each on 8 vCPUs (AMD EPYC).", "r²SCAN relaxation, 10 runs (160 atoms): 149 to 435 s each on 16 vCPUs (AMD EPYC, AMD EPYC 9755, Intel Xeon, Intel Xeon 6975P-C, Intel Xeon Platinum 8488C).", "r²SCAN single point, with a search for lower electronic states, in the DFT code, 2 runs (160 atoms): 53 to 70 s each on one H200.", "PBEsol single point, with a search for lower electronic states, in the DFT code, 2 runs (160 atoms): 28 to 37 s each on one H100.", "PBEsol single point, with a search for lower electronic states, in the DFT code, 2 runs (160 atoms): 25 to 33 s each on one H200.", "RPBE single point, with a search for lower electronic states, in the DFT code, 2 runs (160 atoms): 28 to 33 s each on one H100.", "RPBE single point, with a search for lower electronic states, in the DFT code, 2 runs (160 atoms): 28 to 38 s each on one H200.", "r²SCAN relaxation (160 atoms): 14 s on one H200.", "r²SCAN relaxation, 2 runs (160 to 161 atoms): 13 to 14 s each on one H100.", "r²SCAN single point, with a search for lower electronic states, in the DFT code, 2 runs (160 atoms): 76 to 82 s each on one H100."]}